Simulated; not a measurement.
{"formula": "Lu4Hf3O12", "space_group": "P-1", "property": "phonon spectrum", "method": {"name": "harmonic phonons by finite displacements in r²SCAN", "program": "The DFT code for the forces and phonopy 4.13 for the interpolation, with our own scripts for the force constants and sums", "known_error": "In our tests of r²SCAN on insulators without moments, the highest optical frequency at Γ, without any longitudinal shift, was typically 1.3% from the measured one (91 crystals) and the entropy at 298 K 1.2% (62), with nine in ten within about 6 and 4%, but one soft polar mode was 30% too low."}, "notes": ["The force constants are from frozen waves at 8 distinct wavevectors, on a superlattice that is at least 12 Å across.", "The LO–TO splitting is from Born charges and ε∞ found by perturbation theory with r²SCAN.", "The sums over the modes are given whether or not the crystal survives to each temperature, and leave out anharmonicity and thermal expansion.", "An instability between the calculated wavevectors could be missed, as could a weak one to a uniform strain.", "The Debye temperature is that of a Debye spectrum with the same mean frequency, and can lie far from the usual one, which rests on the sound waves.", "The dispersion's lines are in the reciprocal axes of the conventional cell, and run from Γ up to the wave that doubles the primitive cell. A point with * is interpolated, which is least sure for the lowest branches, and can make a real mode imaginary. At ζ = 0 the longitudinal modes have their shift for that direction.", "Wavevectors q are in the reciprocal axes of the conventional cell.", "The values leave out spin–orbit coupling.", "The remaining notes are on the crystal's structure and ground state.", "The gap in r²SCAN is typically 20 to 30% too narrow, by our tests.", "With spin–orbit coupling a gap in r²SCAN is usually too narrow, so it needn't be nearer the real one than the gap without."], "values": {"has_imaginary_modes": false, "highest_frequency_cm-1": 756, "optical_frequencies_at_gamma_cm-1": [93, 95, 102, 107, 111, 113, 120, 132, 139, 145, 150, 159, 159, 168, 178, 192, 196, 205, 229, 251, 263, 286, 295, 310, 333, 333, 345, 350, 353, 364, 380, 384, 396, 398, 416, 420, 435, 439, 441, 457, 486, 505, 517, 535, 539, 550, 556, 587, 594, 595, 644, 677, 694, 742], "frequencies_at_zone_boundary_cm-1": {"q = (1/2, 0, 1/2)": [51, 77, 86, 87, 90, 99, 106, 109, 109, 114, 117, 132, 138, 148, 155, 170, 177, 181, 189, 204, 206, 243, 250, 281, 288, 295, 318, 318, 322, 335, 348, 364, 367, 374, 392, 407, 416, 417, 437, 445, 446, 464, 476, 497, 501, 540, 546, 547, 558, 576, 577, 602, 630, 668, 671, 705, 742], "q = (1/2, 1/2, 1/2)": [55, 72, 83, 98, 98, 106, 107, 109, 112, 115, 124, 125, 128, 136, 162, 181, 187, 191, 195, 203, 205, 214, 249, 274, 283, 291, 304, 314, 315, 326, 331, 359, 367, 389, 389, 400, 413, 422, 432, 446, 452, 462, 487, 493, 505, 525, 549, 552, 566, 573, 594, 599, 636, 655, 688, 698, 744], "q = (0, 1/2, 1/2)": [63, 78, 84, 87, 93, 102, 103, 112, 113, 118, 126, 128, 141, 155, 158, 160, 175, 186, 190, 205, 212, 216, 262, 273, 294, 310, 311, 318, 328, 328, 342, 356, 364, 373, 384, 398, 404, 422, 428, 435, 469, 472, 493, 495, 503, 514, 548, 556, 564, 579, 583, 596, 635, 652, 688, 692, 748], "q = (1/2, 1/2, 0)": [64, 82, 89, 91, 93, 98, 101, 107, 108, 116, 123, 133, 140, 150, 159, 170, 172, 184, 199, 201, 209, 216, 255, 256, 295, 299, 322, 325, 332, 333, 342, 355, 356, 367, 383, 400, 405, 428, 429, 450, 450, 476, 483, 495, 504, 520, 541, 548, 573, 588, 591, 619, 620, 630, 688, 705, 748], "q = (0, 0, 1/2)": [68, 68, 69, 77, 91, 92, 101, 108, 116, 118, 126, 131, 132, 154, 158, 169, 180, 183, 185, 201, 208, 236, 255, 264, 279, 300, 318, 322, 328, 335, 342, 352, 373, 387, 392, 402, 415, 434, 435, 450, 455, 460, 494, 497, 512, 518, 528, 553, 562, 566, 587, 593, 649, 655, 678, 695, 743], "q = (0, 1/2, 0)": [68, 77, 78, 83, 85, 95, 102, 111, 119, 121, 125, 134, 135, 145, 157, 170, 171, 183, 191, 195, 211, 219, 257, 290, 297, 304, 315, 318, 335, 341, 352, 355, 364, 376, 386, 394, 417, 419, 426, 430, 449, 480, 482, 502, 511, 518, 530, 540, 571, 582, 599, 614, 618, 639, 676, 707, 756], "q = (1/2, 0, 0)": [70, 75, 77, 81, 90, 91, 98, 108, 113, 125, 127, 131, 133, 138, 155, 162, 175, 186, 192, 207, 208, 231, 259, 277, 290, 305, 311, 322, 325, 341, 350, 360, 362, 382, 385, 397, 416, 418, 429, 436, 461, 472, 490, 500, 505, 514, 543, 547, 557, 583, 588, 621, 622, 652, 685, 697, 740]}, "dispersion_cm-1": {"(ζ, 0, 0)": {"ζ = 0": [0, 0, 0, 93, 96, 102, 107, 111, 113, 120, 132, 139, 145, 150, 159, 162, 168, 183, 192, 199, 205, 229, 251, 286, 288, 295, 310, 333, 343, 347, 350, 362, 372, 384, 392, 398, 412, 420, 435, 439, 441, 457, 486, 501, 505, 528, 535, 550, 556, 582, 593, 595, 644, 654, 682, 694, 742], "ζ = 1/4*": [40, 43, 71, 91, 95, 98, 102, 104, 110, 114, 127, 136, 143, 146, 153, 164, 179, 183, 191, 201, 207, 230, 252, 285, 289, 299, 310, 321, 336, 343, 350, 365, 371, 376, 393, 403, 416, 417, 425, 433, 459, 468, 480, 500, 506, 526, 537, 546, 557, 585, 590, 604, 636, 653, 684, 696, 741], "ζ = 1/2": [70, 75, 77, 81, 90, 91, 98, 108, 113, 125, 127, 131, 133, 138, 155, 162, 175, 186, 192, 207, 208, 231, 259, 277, 290, 305, 311, 322, 325, 341, 350, 360, 362, 382, 385, 397, 416, 418, 429, 436, 461, 472, 490, 500, 505, 514, 543, 547, 557, 583, 588, 621, 622, 652, 685, 697, 740]}, "(0, ζ, 0)": {"ζ = 0": [0, 0, 0, 93, 95, 102, 108, 111, 113, 120, 132, 139, 145, 150, 159, 160, 169, 178, 192, 197, 205, 230, 256, 286, 295, 309, 310, 333, 335, 348, 350, 357, 376, 384, 396, 398, 412, 420, 421, 436, 441, 457, 486, 505, 511, 518, 535, 550, 552, 587, 593, 595, 629, 644, 694, 714, 742], "ζ = 1/4*": [42, 44, 75, 87, 91, 102, 104, 108, 112, 120, 123, 133, 146, 149, 157, 161, 176, 181, 186, 197, 213, 221, 258, 287, 293, 307, 314, 328, 330, 344, 353, 358, 372, 378, 386, 395, 414, 421, 426, 436, 450, 465, 479, 504, 513, 527, 530, 537, 563, 586, 591, 609, 624, 641, 686, 709, 751], "ζ = 1/2": [68, 77, 78, 83, 85, 95, 102, 111, 119, 121, 125, 134, 135, 145, 157, 170, 171, 183, 191, 195, 211, 219, 257, 290, 297, 304, 315, 318, 335, 341, 352, 355, 364, 376, 386, 394, 417, 419, 426, 430, 449, 480, 482, 502, 511, 518, 530, 540, 571, 582, 599, 614, 618, 639, 676, 707, 756]}, "(0, 0, ζ)": {"ζ = 0": [0, 0, 0, 93, 96, 102, 109, 111, 113, 120, 135, 142, 145, 150, 159, 160, 169, 179, 192, 199, 205, 234, 257, 270, 286, 295, 310, 333, 337, 348, 350, 364, 377, 384, 395, 398, 415, 420, 435, 439, 441, 457, 486, 505, 515, 535, 537, 549, 550, 556, 590, 595, 644, 655, 684, 694, 742], "ζ = 1/4*": [38, 40, 60, 85, 97, 101, 106, 107, 109, 120, 124, 141, 145, 154, 155, 160, 175, 182, 190, 199, 209, 234, 255, 268, 290, 293, 308, 327, 331, 341, 353, 359, 374, 384, 391, 406, 413, 424, 434, 443, 451, 460, 485, 500, 516, 529, 531, 549, 559, 561, 587, 596, 646, 655, 681, 694, 743], "ζ = 1/2": [68, 68, 69, 77, 91, 92, 101, 108, 116, 118, 126, 131, 132, 154, 158, 169, 180, 183, 185, 201, 208, 236, 255, 264, 279, 300, 318, 322, 328, 335, 342, 352, 373, 387, 392, 402, 415, 434, 435, 450, 455, 460, 494, 497, 512, 518, 528, 553, 562, 566, 587, 593, 649, 655, 678, 695, 743]}}, "density_of_states": {"bin_width_cm-1": 40, "percent_of_modes": [0, 4, 13, 9, 8, 4, 3, 7, 8, 6, 7, 5, 5, 5, 5, 3, 2, 3, 2]}, "mean_frequency_cm-1": 335, "mean_frequency_by_element_cm-1": {"Lu": 139, "Hf": 163, "O": 444}, "debye_temperature_of_the_mean_frequency_K": 643, "widest_gap_cm-1": 23, "branch_groups": [{"branches": 56, "range_cm-1": [0, 716], "kinetic_energy_percent": {"O": 63, "Lu": 21, "Hf": 16}}, {"branches": 1, "range_cm-1": [739, 756], "kinetic_energy_percent": {"O": 99}}], "zero_point_energy_meV_per_atom": 62.3, "vibrational_free_energy_meV_per_atom": {"50 K": 62, "100 K": 60, "200 K": 50, "298 K": 32, "600 K": -60, "1000 K": -239}, "vibrational_entropy_J_per_K_mol_atoms": {"50 K": 1.7, "100 K": 5.8, "200 K": 14.1, "298 K": 21.2, "600 K": 36.4, "1000 K": 48.6}, "isochoric_heat_capacity_J_per_K_mol_atoms": {"50 K": 3.6, "100 K": 8.6, "200 K": 15.7, "298 K": 19.5, "600 K": 23.3, "1000 K": 24.3}, "isochoric_specific_heat_at_298_K_J_per_g_K": 0.26, "mean_on_site_force_constant_N_per_m": {"Lu": 250, "Hf": 373, "O": 206}, "rms_displacement_along_one_axis_at_298_K_Å": {"Lu": 0.062, "Hf": 0.059, "O": 0.075}, "rms_displacement_along_one_axis_at_0_K_Å": {"Lu": 0.029, "Hf": 0.027, "O": 0.053}, "rms_displacement_by_axis_at_298_K_Å": {"Lu": {"a": 0.064, "b": 0.06, "c": 0.061}, "Hf": {"a": 0.055, "b": 0.056, "c": 0.065}, "O": {"a": 0.073, "b": 0.073, "c": 0.079}}}, "structure": {"cell": {"a": 6.237, "b": 6.259, "c": 6.438, "alpha": 99.86, "beta": 98.75, "gamma": 99.48}, "sites": [["Lu", "2i", 0.3063, 0.1349, 0.6112], ["Lu", "2i", 0.3882, 0.6986, 0.8662], ["Hf", "1a", 0, 0, 0], ["Hf", "2i", 0.1509, 0.6039, 0.3291], ["O", "2i", 0.0284, 0.6771, 0.8864], ["O", "2i", 0.0822, 0.9185, 0.3075], ["O", "2i", 0.1721, 0.4267, 0.5736], ["O", "2i", 0.3157, 0.0699, 0.941], ["O", "2i", 0.4142, 0.5812, 0.1787], ["O", "2i", 0.4149, 0.8116, 0.5681]], "relaxed_in": "r²SCAN", "starting_structure": "a guess, made by putting other elements into another crystal's structure, and relaxing or resizing it with learned potentials"}, "ground_state": {"method": "r²SCAN", "program": "dft", "energy_above_hull_meV_per_atom": 0, "magnetic_order": "none"}, "notes_on_the_results": {"notes": ["The optical frequencies at Γ are without the shift of the longitudinal modes, which takes none above the highest.", "The zone's boundary is listed only where a wave doubles the cell. The softest mode there has 48% of its kinetic energy on Hf, 35% on Lu and 17% on O. O moves furthest."]}, "run_times": {"this_property": ["r²SCAN single point, 61 runs (19 atoms, 4×4×4 k-mesh): 30 to 56 s each on 4 vCPUs (AMD EPYC), summing to 45 min.", "r²SCAN single point, 210 runs (38 atoms, 32 k-points): 26 to 45 s each on 16 vCPUs (AMD EPYC), summing to 1.9 h.", "r²SCAN DFPT permittivity and Born charges with their ground state (19 atoms, 48 k-points, further k-points of its own for the field's response): 25 s on 16 vCPUs (AMD EPYC).", "phonopy, phonon spectrum and thermal properties from given force constants (19 atoms): 33 s on 4 vCPUs (Intel Xeon).", "phonopy, phonon density of states from given force constants (19 atoms): 13 s on 4 vCPUs (Intel Xeon).", "phonopy, phonon dispersion from given force constants (19 atoms): 2 s on 4 vCPUs (Intel Xeon).", "Together these used 34 vCPU-hours."]}}